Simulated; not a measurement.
{"material": "P4₂/mnm MgSb₂O₆(100) on F-43m BP(110)", "family": "junctions of semiconductors and insulators", "design": {"substrate": "BP", "film": "MgSb2O6", "fit": 1}, "method": "One abrupt interface between two stoichiometric slabs in vacuum, at 0 K, with the film strained to the substrate. Indices are on the axes of each space group's standard setting. Each crystal was relaxed beforehand in r²SCAN+rVV10 in VASP. The learned potential PET-MAD ranked its faces and endings, and with D3 chose the arrangement, and but for magnetic metals and some other magnets set the film's thinning and inner displacements and each slab's far face, which DFT holds as they are. r²SCAN+rVV10 in our DFT code (PAW, 480 eV, dipole correction) relaxed up to 6 Å on each side of the interface, and the same atoms of each slab alone, for up to three pairs of endings. The values are those of the pair with the highest work of separation less the cost of its two cuts, which is the potential's less what the bare slabs gain in DFT. Band edges are those of the unstrained bulk crystals in HSE06, plus any spin–orbit shift from r²SCAN in VASP, lined up by the atoms' potentials in each slab's middle, and followed to the interface along any field there.", "check_against_measurements": {"summary": "The valence offsets were compared with published measurements on 103 pairs, whatever face was measured, and the conduction offsets on 40, many of them derived from measured gaps. They were 0.91 and 0.93 eV off (root mean square). Half of the valence offsets were within 0.38 eV, but 19 missed by over 1 eV, and the worst by 3.9 eV. Sorted afterwards, those with a face that is said to be made neutral by a partly filled plane, or with a warning of a field, did no better than predicting no change, and those with a gap of over 6 eV were about 1.2 eV off. The work and the dipole are unchecked. About a fifth of the library was added after this comparison: most of its magnets, ordered alloys and semimetals, every crystal of over 24 atoms, and those with Pr, Nd or a noble gas.", "properties": {"valence offset": {"bar": "missed, with a mean error in a change of 0.92 eV, against a bar of 0.35 and 1.76 for predicting no change", "least_change_taken_as_resolved": "0.95 eV"}, "conduction offset": {"bar": "missed, with a mean error in a change of 0.70 eV, against a bar of 0.35 and 1.42 for predicting no change", "least_change_taken_as_resolved": "0.95 eV"}}}, "known_limit": "Our DFT code often warns that a k-mesh, which is shifted off Γ, lacks the crystal's symmetry. For 107 bulk crystals with that warning, the HSE06 gaps were within 0.1 eV of VASP's. Its effect on the slabs is untested.", "warnings": ["Nothing tests how far the two crystals would react in time, or whether this interface could be grown. Other faces, endings or oxygen contents can give very different values."], "caution": "Some of these results are doubtful; see the notes after them.", "substrate": {"formula": "BP", "space_group": "F-43m", "lattice_lengths_A": [4.527, 4.527, 4.527], "face": "(110)", "cells_in_the_ending": 1, "outer_planes_before_relaxing": "BP, BP at 1.6 Å", "on_the_relaxed_bare_face": "each element's outermost atom lies at a depth of 0.0 Å for P and 0.5 Å for B", "hse06_gap_eV": 1.95, "r2scan_rvv10_gap_without_spin_orbit_coupling_eV": 1.38, "spin_orbit_coupling_included": false, "bare_ionisation_energy_eV": 6.09, "bare_electron_affinity_eV": 4.14}, "film": {"formula": "MgSb2O6", "space_group": "P4_2/mnm", "lattice_lengths_A": [4.65, 4.65, 9.254], "face": "(100)", "cells_in_the_ending": 1, "outer_planes_before_relaxing": "O₃, MgSb₂ at 0.9 Å, O₃ at 1.8 Å, O₃ at 2.3 Å", "on_the_relaxed_bare_face": "each element's outermost atom lies at a depth of 0.0 Å for O, 0.9 Å for Mg and 1.1 Å for Sb", "note": "The lattice lengths are the unstrained crystal's, and the bare levels the strained film's.", "hse06_gap_eV": 3.27, "r2scan_rvv10_gap_without_spin_orbit_coupling_eV": 2.16, "spin_orbit_coupling_included": true, "bare_ionisation_energy_eV": 9.29, "bare_electron_affinity_eV": 6.02}, "fit": "1 cell of MgSb₂O₆(100) on 3 of BP(110), with [010] along [001], in 43.5 Å² and 156 atoms; the film is strained by +3.8% and −2.6% in the plane and −0.1% along its normal", "values": {"valence_offset_eV": -2.74, "conduction_offset_eV": -1.42, "work_of_separation_J_per_m2": 3.74, "shortest_distance_across_A": 1.45, "interface_dipole_eV": 0.46, "alignment": "staggered (type II), with the lower conduction edge in MgSb₂O₆ and the higher valence edge in BP"}, "standard_errors": {"valence_offset_eV": 0.2, "conduction_offset_eV": 0.2, "interface_dipole_eV": 0.2}, "definitions": {"valence_offset_eV": "The film's valence edge less the substrate's.", "conduction_offset_eV": "The film's conduction edge less the substrate's.", "work_of_separation_J_per_m2": "The energy to part the interface into two relaxed slabs, with the film still strained.", "shortest_distance_across_A": "The shortest distance between an atom of the substrate and one of the film.", "interface_dipole_eV": "How far joining raises the film's levels against the substrate's, from where a common vacuum level puts them.", "standard_errors": "Rough allowances for tied endings, a field in a slab, charge in r²SCAN's bands or a semimetal's gap on the k-mesh. They aren't statistical, and leave out the method's own error."}, "search": ["the learned potential PET-MAD, with D3's dispersion, relaxed 32 placings, and has a work of separation of 3.79 J/m² for this one", "BP ends, before relaxing and in one cell of its face, in BP, BP at 1.6 Å", "MgSb₂O₆ ends, before relaxing and in one cell of its face, in O₃, MgSb₂ at 0.9 Å, O₃ at 1.8 Å, O₃ at 2.3 Å"], "other_endings": [], "bonding": "shortest distance across 1.45 Å (O–B, the film's atom first); contacts within 1.17 times their covalent radii and 0.7 Å of both atoms' shortest: O–B 6.9 per nm² at 1.45–1.46 Å, Mg–P 2.3 per nm² at 2.57 Å, Sb–P 4.6 per nm² at 2.59 Å", "structure": {"cell_A": [[0.0, 4.527, 0.0], [-9.603, 0.0, 0.0], [0.0, 0.0, 53.76]], "symbols": "B P B P B P B P B P B P B P B P B P B P B P B P B P B P B P B P B P B P B P B P B P B P B P B P B P B P B P B P B P B P B P B P B P B P B P B P B P B P B P B P B P B P O O O Mg Sb Sb O O O O O O Mg Sb Sb O O O O O O Mg Sb Sb O O O O O O Mg Sb Sb O O O O O O Mg Sb Sb O O O O O O Mg Sb Sb O O O O O O Mg Sb Sb O O O O O O Mg Sb Sb O O O", "substrate_atoms": 84, "positions_from_the_learned_potential_A": [[-4.8, 2.03, 7.14], [-6.4, 1.09, 6.67], [-6.4, 0.0, 8.39], [-4.8, 3.43, 8.42], [-4.8, 2.26, 10.03], [-6.4, 1.13, 10.01], [-6.4, 0.0, 11.62], [-4.8, 3.4, 11.62], [-4.8, 2.26, 13.22], [-6.4, 1.13, 13.22], [-6.4, 0.0, 14.82], [-4.8, 3.4, 14.82], [-4.8, 2.26, 16.42], [-6.4, 1.13, 16.42], [-6.4, 0.0, 18.02], [-4.8, 3.4, 18.02], [-4.8, 2.26, 19.62], [-6.4, 1.13, 19.62], [-6.4, 0.0, 21.22], [-4.8, 3.4, 21.22], [-4.8, 2.26, 22.82], [-6.4, 1.13, 22.82], [-6.41, 0.0, 24.42], [-4.8, 3.4, 24.42], [-4.81, 2.25, 26.01], [-6.41, 1.14, 26.01], [-6.42, 0.04, 27.67], [-4.82, 3.41, 27.58], [-1.6, 2.03, 7.14], [-3.2, 1.09, 6.67], [-3.2, 0.0, 8.39], [-1.6, 3.43, 8.42], [-1.6, 2.26, 10.03], [-3.2, 1.13, 10.01], [-3.2, 0.0, 11.62], [-1.6, 3.4, 11.62], [-1.6, 2.26, 13.22], [-3.2, 1.13, 13.22], [-3.2, 0.0, 14.82], [-1.6, 3.4, 14.82], [-1.6, 2.26, 16.42], [-3.2, 1.13, 16.42], [-3.2, 0.0, 18.02], [-1.6, 3.4, 18.02], [-1.6, 2.26, 19.62], [-3.2, 1.13, 19.62], [-3.2, 0.0, 21.22], [-1.6, 3.4, 21.22], [-1.6, 2.26, 22.82], [-3.2, 1.13, 22.82], [-3.2, 4.53, 24.41], [-1.6, 3.4, 24.42], [-1.6, 2.25, 26.01], [-3.2, 1.12, 26.0], [-3.2, 4.51, 27.66], [-1.59, 3.41, 27.58], [-8.0, 2.03, 7.14], [-9.6, 1.09, 6.67], [-9.6, 0.0, 8.39], [-8.0, 3.43, 8.42], [-8.0, 2.26, 10.03], [-9.6, 1.13, 10.01], [0.0, 0.0, 11.62], [-8.0, 3.4, 11.62], [-8.0, 2.26, 13.22], [0.0, 1.13, 13.22], [0.0, 0.0, 14.82], [-8.0, 3.4, 14.82], [-8.0, 2.26, 16.42], [0.0, 1.13, 16.42], [0.0, 0.0, 18.02], [-8.0, 3.4, 18.02], [-8.0, 2.26, 19.62], [0.0, 1.13, 19.62], [0.0, 0.0, 21.22], [-8.0, 3.4, 21.22], [-8.0, 2.27, 22.82], [-9.6, 1.13, 22.82], [-9.6, 0.0, 24.42], [-8.0, 3.39, 24.42], [-8.0, 2.3, 26.04], [-9.6, 1.14, 26.01], [-9.58, 0.04, 27.67], [-8.0, 3.4, 27.65], [-1.43, 3.55, 47.09], [-4.97, 3.55, 47.09], [-8.0, 3.33, 46.96], [-3.2, 4.08, 46.15], [-6.41, 4.07, 46.0], [-9.6, 4.07, 46.0], [-8.0, 0.62, 45.27], [-4.89, 0.65, 45.17], [-1.52, 0.65, 45.17], [-0.03, 2.84, 44.5], [-6.38, 2.84, 44.5], [-3.2, 2.83, 44.55], [-8.0, 1.87, 43.64], [-1.61, 1.91, 43.67], [-4.79, 1.91, 43.67], [-3.2, 1.03, 42.81], [-6.34, 0.98, 42.77], [-0.06, 0.98, 42.77], [-1.55, 3.25, 42.23], [-4.86, 3.25, 42.23], [-8.0, 3.27, 42.19], [-3.2, 4.16, 41.33], [-6.41, 4.16, 41.33], [-9.6, 4.16, 41.33], [-8.01, 0.5, 40.45], [-4.86, 0.52, 40.42], [-1.55, 0.52, 40.42], [-0.06, 2.79, 39.92], [-6.35, 2.79, 39.92], [-3.2, 2.76, 39.89], [-8.0, 1.89, 39.01], [-1.61, 1.89, 39.01], [-4.8, 1.89, 39.01], [-3.2, 1.03, 38.12], [-6.35, 1.01, 38.09], [-0.06, 1.0, 38.1], [-1.54, 3.27, 37.6], [-4.86, 3.27, 37.59], [-8.0, 3.29, 37.57], [-3.2, 4.16, 36.68], [-6.41, 4.16, 36.68], [-9.6, 4.16, 36.69], [-8.01, 0.5, 35.8], [-4.86, 0.52, 35.77], [-1.55, 0.52, 35.78], [-0.06, 2.79, 35.27], [-6.35, 2.79, 35.27], [-3.2, 2.76, 35.24], [-8.0, 1.89, 34.36], [-1.61, 1.89, 34.36], [-4.8, 1.89, 34.36], [-3.2, 1.03, 33.46], [-6.34, 1.0, 33.44], [-0.06, 1.01, 33.44], [-1.55, 3.25, 32.9], [-4.86, 3.25, 32.9], [-8.0, 3.27, 32.9], [-3.2, 4.16, 32.01], [-6.41, 4.16, 32.04], [-9.59, 4.16, 32.04], [-8.0, 0.5, 31.17], [-4.87, 0.52, 31.07], [-1.53, 0.52, 31.08], [-0.02, 2.8, 30.59], [-6.38, 2.8, 30.59], [-3.2, 2.71, 30.53], [-8.0, 1.85, 29.73], [-1.55, 1.91, 29.68], [-4.85, 1.91, 29.68], [-3.2, 0.81, 28.86], [-6.39, 0.87, 28.85], [-0.01, 0.87, 28.85]], "relaxed_positions_A": [[-4.8, 2.03, 7.14], [-6.4, 1.09, 6.67], [-6.4, 0.0, 8.39], [-4.8, 3.43, 8.42], [-4.8, 2.26, 10.03], [-6.4, 1.13, 10.01], [-6.4, 0.0, 11.62], [-4.8, 3.4, 11.62], [-4.8, 2.26, 13.22], [-6.4, 1.13, 13.22], [-6.4, 0.0, 14.82], [-4.8, 3.4, 14.82], [-4.8, 2.26, 16.42], [-6.4, 1.13, 16.42], [-6.4, 0.0, 18.02], [-4.8, 3.4, 18.02], [-4.8, 2.26, 19.62], [-6.4, 1.13, 19.62], [-6.4, 0.0, 21.22], [-4.8, 3.4, 21.22], [-4.8, 2.26, 22.83], [-6.4, 1.13, 22.82], [-6.4, 0.0, 24.43], [-4.8, 3.4, 24.42], [-4.8, 2.25, 26.02], [-6.41, 1.13, 26.02], [-6.42, 0.04, 27.7], [-4.82, 3.42, 27.59], [-1.6, 2.03, 7.14], [-3.2, 1.09, 6.67], [-3.2, 0.0, 8.39], [-1.6, 3.43, 8.42], [-1.6, 2.26, 10.03], [-3.2, 1.13, 10.01], [-3.2, 0.0, 11.62], [-1.6, 3.4, 11.62], [-1.6, 2.26, 13.22], [-3.2, 1.13, 13.22], [-3.2, 0.0, 14.82], [-1.6, 3.4, 14.82], [-1.6, 2.26, 16.42], [-3.2, 1.13, 16.42], [-3.2, 0.0, 18.02], [-1.6, 3.4, 18.02], [-1.6, 2.26, 19.62], [-3.2, 1.13, 19.62], [-3.2, 0.0, 21.22], [-1.6, 3.4, 21.22], [-1.6, 2.26, 22.83], [-3.2, 1.13, 22.82], [-3.2, 4.52, 24.42], [-1.6, 3.4, 24.42], [-1.6, 2.25, 26.03], [-3.2, 1.12, 26.01], [-3.2, 4.52, 27.69], [-1.58, 3.42, 27.59], [-8.0, 2.03, 7.14], [-9.6, 1.09, 6.67], [-9.6, 0.0, 8.39], [-8.0, 3.43, 8.42], [-8.0, 2.26, 10.03], [-9.6, 1.13, 10.01], [0.0, 0.0, 11.62], [-8.0, 3.4, 11.62], [-8.0, 2.26, 13.22], [0.0, 1.13, 13.22], [0.0, 0.0, 14.82], [-8.0, 3.4, 14.82], [-8.0, 2.26, 16.42], [0.0, 1.13, 16.42], [0.0, 0.0, 18.02], [-8.0, 3.4, 18.02], [-8.0, 2.26, 19.62], [0.0, 1.13, 19.62], [0.0, 0.0, 21.22], [-8.0, 3.4, 21.22], [-8.0, 2.27, 22.83], [-9.6, 1.13, 22.82], [-9.6, 0.0, 24.43], [-8.0, 3.39, 24.43], [-8.0, 2.29, 26.05], [-9.6, 1.14, 26.02], [-9.59, 0.04, 27.7], [-8.0, 3.4, 27.68], [-1.43, 3.56, 47.1], [-4.97, 3.56, 47.1], [-8.0, 3.34, 46.97], [-3.2, 4.09, 46.17], [-6.41, 4.08, 46.01], [-9.6, 4.08, 46.01], [-8.0, 0.64, 45.28], [-4.88, 0.66, 45.18], [-1.52, 0.66, 45.18], [-0.03, 2.85, 44.51], [-6.38, 2.85, 44.51], [-3.2, 2.84, 44.57], [-8.0, 1.88, 43.65], [-1.61, 1.92, 43.68], [-4.79, 1.92, 43.68], [-3.2, 1.04, 42.82], [-6.34, 0.99, 42.78], [-0.06, 0.99, 42.78], [-1.55, 3.26, 42.24], [-4.86, 3.27, 42.24], [-8.0, 3.29, 42.21], [-3.2, 4.17, 41.34], [-6.41, 4.17, 41.34], [-9.6, 4.17, 41.35], [-8.01, 0.51, 40.46], [-4.86, 0.54, 40.43], [-1.54, 0.54, 40.44], [-0.06, 2.8, 39.93], [-6.35, 2.8, 39.93], [-3.2, 2.78, 39.9], [-8.0, 1.91, 39.02], [-1.61, 1.91, 39.02], [-4.79, 1.91, 39.02], [-3.2, 1.04, 38.14], [-6.34, 1.02, 38.11], [-0.06, 1.02, 38.11], [-1.54, 3.28, 37.61], [-4.86, 3.28, 37.61], [-8.0, 3.3, 37.58], [-3.2, 4.17, 36.7], [-6.41, 4.17, 36.69], [-9.6, 4.17, 36.7], [-8.01, 0.51, 35.82], [-4.86, 0.54, 35.78], [-1.54, 0.54, 35.79], [-0.06, 2.8, 35.28], [-6.35, 2.8, 35.28], [-3.2, 2.78, 35.25], [-8.0, 1.91, 34.37], [-1.61, 1.91, 34.37], [-4.79, 1.91, 34.37], [-3.2, 1.03, 33.49], [-6.34, 1.01, 33.47], [-0.07, 1.01, 33.47], [-1.54, 3.26, 32.94], [-4.86, 3.26, 32.94], [-8.0, 3.29, 32.93], [-3.2, 4.17, 32.02], [-6.41, 4.17, 32.06], [-9.59, 4.17, 32.06], [-8.0, 0.54, 31.21], [-4.87, 0.54, 31.11], [-1.53, 0.54, 31.11], [-0.02, 2.82, 30.62], [-6.39, 2.82, 30.62], [-3.2, 2.72, 30.56], [-8.0, 1.86, 29.74], [-1.55, 1.92, 29.71], [-4.85, 1.92, 29.71], [-3.2, 0.85, 28.86], [-6.39, 0.9, 28.86], [-0.02, 0.9, 28.86]], "largest_force_eV_per_A": 0.013}, "notes_on_the_results": {"warnings": ["In r²SCAN's narrower gaps the two crystals' bands overlap, so charge that passes between them may make the offsets too small."]}, "run_times": ["structure search with the learned potential PET-MAD and D3 (156 atoms): 421 s on 16 vCPUs (AMD EPYC).", "r²SCAN+rVV10 potentials and edges of a bulk crystal in our DFT code, 2 runs (2 to 18 atoms): 6 to 7 s each on 16 vCPUs (AMD EPYC, Intel Xeon).", "HSE06 band edges of a bulk crystal in our DFT code, 2 runs (2 to 18 atoms): 7 to 8 s each on 16 vCPUs (AMD EPYC, Intel Xeon).", "r²SCAN+rVV10 relaxation of a slab in our DFT code, 3 runs (72 to 156 atoms): 58 to 347 s each on 16 vCPUs (Intel Xeon).", "r²SCAN+rVV10 single point of a slab in our DFT code, 3 runs (72 to 156 atoms): 31 to 364 s each on 16 vCPUs (Intel Xeon)."]}